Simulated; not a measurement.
{"reaction": "TaCl5 + SiH2 → Ta(SiH2Cl)Cl4", "what": "Insertion in the gas: SiH2 inserts into the Ta–Cl bond.", "about": "One reaction of two uncharged molecules in the gas. The first is a precursor for atomic layer or chemical vapour deposition, a fragment of one or the product of its earlier exchanges, and the other a co-reactant, etchant, by-product or radical that it may meet. Such reactions run where doses overlap, and are only analogues of those on a surface. The reaction was listed by rule, so the same pair may react faster in another way, and its molecules may never have been made. Each is taken as a monomer, though some, such as BH3 and many of Al's, dimerise. Formulas show which atoms are joined, and no multiple bonds.", "method": {"program": "PySCF 2.15.1, in Gaussian basis sets with density fitting. Elements beyond Kr have scalar-relativistic core potentials, and lighter ones no relativity.", "search": "The learned potential OrbMol-v2 searched each molecule's shapes, conformers and spins. It sought the path from random guesses with the bonds half made, and by drawing the free molecules together, and followed each saddle down on both sides. Isomers of one complex are taken to interconvert freely.", "structures": "The lowest few forms of each molecule and the lowest path's saddles were relaxed in ωB97X-D3(BJ), in def2-TZVP with def2-SVP on C and H. So were that path's intermediates, and the reactants' complex and the deepest one where the potential binds them by over 34 kJ/mol, in one whole spin. That functional also gave the harmonic vibrations (by finite differences), the dipoles, the Mayer bond orders and the Hirshfeld charges, whose free atoms are spherical, spin-restricted Hartree–Fock ones.", "energies": "Single points on those structures in def2-TZVPD, with no counterpoise correction. ωB97M-V is the main method, and each molecule has the spin that is lowest in it. Open shells are unrestricted, and so is a singlet saddle, pair's complex or molecule with a partly filled d shell, where ωB97X-D3(BJ) finds that lower. Those states were tested for stability only in that functional, from which the others start. The d⁰ molecules of Cr, Ru and Os were tested too, unless a doubt says otherwise, but are taken as open shells only where all four functionals prefer that by 8 kJ/mol or more, since exact exchange favours it. Other singlet molecules are restricted and untested. r²SCAN has no exact exchange, and usually puts barriers too low. Spin–orbit coupling is left out, but for the levels of free O, OH and halogen atoms, which are from separate first-order PBE0 runs in our DFT code.", "CCSD(T)": "On restricted Hartree–Fock orbitals with a frozen core, in def2-TZVPP, plus MP2's change on going to def2-QZVPP. It isn't extrapolated to a complete basis. Transition metals' outer s and p shells, and the d shells of Ga to Br and In to I, are correlated in these valence bases with no counterpoise correction, which overbinds their saddles and complexes (by up to 26 kJ/mol, or 39%, in a few tests in MP2).", "thermal_terms": "Ideal gases at 1 bar, of rigid rotors with unscaled harmonic vibrations, each in one conformer. The entropy of modes under about 100 cm⁻¹ is damped by Grimme's formula. All the methods share these terms.", "rates": "Transition-state theory from the free reactants over each saddle, with Eckart's tunnelling. That is in series with their meeting, as hard spheres 5 Å across, and with the products' parting, by detailed balance with such a meeting (or for a single product, with its falling apart at kT/h). They're forward rates, in the limit of high pressure, with any complex in a steady state. An error of 10 kJ/mol changes one eightfold at 300 °C. The shared entropies' error can be tenfold too, and isn't in the spread."}, "known_errors": ["Against measurements on small molecules, ωB97M-V missed three of our five marks. Its reaction enthalpies are off by 7 kJ/mol on average (8%) in 27 cases with no transition metal, which passed, and by 20 (24%) in 14 with one, which missed. Its 16 rates of abstraction are off threefold on average, which passed. Its 12 other rates are off twentyfold, and their changes between like cases by 106%, which missed. The worst are its only two of transition metals: Ti(NMe2)4 with NH3 is ten million times too slow, for no known reason, and Fe(CO)4 with H2, which changes spin, 20,000 times too fast. Its 20 activation energies are off by 7 kJ/mol (42%), which missed. In that order CCSD(T), which lacks that Ti case, is off by 6%, 16%, elevenfold, eightfold and 21%. Four more cases have no calculated rate. Nearly all the rates are of silanes and germanes, and none is of Mo, W, Ru, Rh or Ir, nor of an exchange between centres, a silylation, an addition to an oxo or a transfer of O.", "In 47 random cases with a rate, most of them small, a separate search from other random starts gave one over ten times higher in 1 (2%), by 300,000 times, and over ten times lower in 2.", "DFT refines only the potential's lowest saddle for a stage, unless that fails. "], "molecules": {"TaCl5": {"spin": "singlet", "reacting_bonds": ["Ta–Cl 2.27 Å, order 1.22"], "charges_e": ["Ta +0.61"], "dipole_D": 0.0, "symmetry_number": 6}, "SiH2": {"spin": "singlet", "dipole_D": 0.27, "symmetry_number": 2}, "Ta(SiH2Cl)Cl4": {"spin": "singlet", "reacting_bonds": ["Ta–Si 2.56 Å, order 0.88", "Si–Cl 2.12 Å, order 0.93"], "charges_e": ["Ta +0.46", "Si +0.20"], "dipole_D": 1.99, "symmetry_number": 1}}, "the_parted_bond_in_the_product": "Ta–Cl 2.75 Å, order 0.35", "reaction_enthalpy_at_298_K_kJ_mol": {"ωB97M-V": -198.2, "PW6B95-D3(BJ)": -209.9, "PBE0-D3(BJ)": -215.7, "r²SCAN-D4": -210.9, "CCSD(T)": -196.7, "range": "19.0 kJ/mol, 9% of their mean size", "signs": "agree"}, "of_which_zero_point_kJ_mol": 17.0, "reaction_entropy_at_298_K_J_mol_K": -152.0, "ωB97M-V_reaction_free_energy_at_1_bar_kJ_mol": {"100 °C": -141.3, "200 °C": -126.0, "300 °C": -110.9, "400 °C": -95.8}, "paths": [{"whole_spin": "singlet", "tries": 64, "path": "The lowest found. A lower one may exist.", "stages": [{"no_barrier": "On the potential the free reactants can fall together into the product with no barrier. ωB97X-D3(BJ) single points at 26 places on that approach, from +1 to -254 kJ/mol over those molecules in their lowest spins, show none over 4 kJ/mol, though one between two of them wouldn't show, and that functional and basis tend to bind more than ωB97M-V does."}], "lowest_complexes_found": [{"what": "the reactants' complex", "enthalpy_over_the_free_reactants_at_298_K_kJ_mol": {"ωB97M-V": -109.5, "PW6B95-D3(BJ)": -121.5, "PBE0-D3(BJ)": -122.0, "r²SCAN-D4": -119.2, "range": "12.5 kJ/mol, 11% of their mean size", "signs": "agree"}, "entropy_at_298_K_J_mol_K": -146.4, "parting": ["Ta–Cl 2.49 Å, order 0.60"], "forming": ["Ta–Si 3.14 Å, order 0.25", "Si–Cl 2.29 Å, order 0.68"], "other_bonds_between_the_two": ["Ta–H 1.95 Å, order 0.40"], "charge_on_the_first_reactants_atoms_e": 0.05}]}], "rates": {"no_saddle": "The methods enter only by the reaction's free energy, so their agreement says nothing of the rate's error.", "°C": [100, 200, 300, 400], "log10_rate_constant_cm3_per_molecule_and_s": {"hard spheres": [-9.4, -9.3, -9.3, -9.2]}, "ωB97M-V_log10_chance_per_collision": [0.0, 0.0, 0.0, 0.0], "ωB97M-V_limited_at_300_°C_by": "the reactants' meeting, so this is only a ceiling, and the need to line up can make the real rate far lower"}, "doubts": ["A single product has to lose its energy in collisions, so at a reactor's low pressure the rate can be far lower, or the product may fall apart in another way."], "notes_on_the_results": {"doubts": ["In the product the parted bond is only 0.48 Å longer than it was, so some of it remains, as a bridge or as in a σ complex."]}, "run_times": ["search over shapes, conformers and spins, with the learned potential OrbMol-v2, 3 runs (3 to 9 atoms): 13 to 44 s each on 4 vCPUs (AMD EPYC, Intel Xeon).", "ωB97X-D3(BJ) relaxations and vibrations, and single points in four functionals, in PySCF, 2 runs (6 to 9 atoms): 623 to 1,184 s each on 8 vCPUs (AMD EPYC).", "ωB97X-D3(BJ) relaxations and vibrations, and single points in four functionals, in PySCF (3 atoms): 13 s on 4 vCPUs (AMD EPYC).", "search for a reaction's path, with the learned potential OrbMol-v2 (9 atoms): 179 s on 16 vCPUs (AMD EPYC).", "ωB97X-D3(BJ) single points along a path, in PySCF (9 atoms): 647 s on 8 vCPUs (AMD EPYC).", "ωB97X-D3(BJ) relaxation of a complex, its vibrations, and single points in four functionals, in PySCF (9 atoms): 577 s on 8 vCPUs (AMD EPYC).", "CCSD(T) in a triple-zeta basis, and MP2 in that and a quadruple-zeta one, in PySCF, 2 runs (6 to 9 atoms): 460 to 2,841 s each on 16 vCPUs (AMD EPYC).", "CCSD(T) in a triple-zeta basis, and MP2 in that and a quadruple-zeta one, in PySCF (3 atoms): 7 s on 4 vCPUs (AMD EPYC)."]}